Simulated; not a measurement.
{"property": "how strain changes a point defect's energies", "host": "polar orthorhombic HfO2", "formula": "HfO2", "defect": "Al on a site of Hf", "symbol": "Al_Hf", "method": "Plane-wave PAW DFT, in a supercell of 144 sites with one k-point away from Γ, Gaussian smearing of 0.01 eV and no symmetry, at 0 K and without vibrations, dispersion or spin–orbit coupling. Each charge starts from its own lowest site, structure and spin, which a search of many sites, rebonded shapes and random moves had found in r²SCAN and HSE06, without strain and with an older build. HSE06 relaxed the atoms to 0.005 eV/Å without strain, and to 0.01 at each strain of the series. DD-r²SCAN and r²SCAN each moved the atoms again, without strain. Each method has its own lattice and elastic constants, and its cutoff's middle is 510 eV in HSE06, 570 eV in DD-r²SCAN and 570 eV in r²SCAN. DD-r²SCAN is a dielectric-dependent global hybrid on r²SCAN, whose 21.2% of exact exchange is the inverse of r²SCAN's optical permittivity. Each relaxed cell was searched for lower electronic states. A strained one starts from the unstrained structure and magnetic order, so another form may come lower under strain. Dipoles come from the stress less the perfect supercell's, averaged over the defect's own symmetry. Charged formation energies have Kumagai and Oba's correction, with r²SCAN's static permittivity and its slope in the strain. Their dipoles take the band edge's own slope, in place of the program's estimated offset.", "known_error": "Against measurements, and as a share of their mean size, HSE06 missed the volumes of 12 dopants in Si, Ge, GaAs and diamond by 20% on average, the pressure shifts of 16 levels in Si, Ge, GaAs and InP by 19%, and the traceless dipoles of 6 defects in Si and diamond by 26%, with every clear sign right. Most of those levels' shifts are largely the band's own. No other host was checked, and so no oxide or nitride.", "definitions": "Strain and stress are positive in tension. The conventional cell's a lies along x and its b in the plane of x and y, and tensors are listed as xx, yy, zz, yz, xz and xy. The elastic dipole is minus the formation energy's slope in the strain, with the atoms' chemical potentials fixed. The relaxation volume is that energy's slope in the pressure, where 1 Å³ is 6.24 meV/GPa. It's the crystal's change of volume at a fixed number of sites. An atom's listed neighbours are only its nearest, and may leave out bonds that are over about a tenth longer. A charged defect's values depend on where its electrons go, and have the Fermi level tied to the valence band's top unless they name the conduction band. Where a strain splits either edge, dipoles and slopes take its mean, while the series takes the highest valence state and the lowest conduction one. Under biaxial strain the crystal is a film on the named plane with a free face, and under uniaxial stress a bar along the named direction with free sides, both by linear elasticity. The values hold only for the printed form and its copies under the host's symmetry. Any form on an unlike site or along an unlike bond wasn't strained, though it can lie close in energy and have slopes of the other sign.", "notes": ["By the search it can also take the charge 0 and +1, at which it wasn't strained.", "At a biaxial strain of -2% in HSE06, the charge -1 may have changed its form, as an atom moved 0.31 Å."], "host_crystal": {"space_group": "Pca2_1", "a_b_c_Å": {"HSE06": [5.245, 5.034, 5.061], "DD-r²SCAN": [5.226, 5.017, 5.043], "r²SCAN": [5.246, 5.03, 5.059]}, "volume_per_atom_Å3": {"HSE06": 11.14, "DD-r²SCAN": 11.02, "r²SCAN": 11.12}, "bulk_modulus_GPa": {"HSE06": 222, "DD-r²SCAN": 235, "r²SCAN": 223}, "elastic_constants_in_HSE06_GPa": {"C11": 384, "C12": 146, "C13": 108, "C22": 425, "C23": 134, "C33": 416, "C44": 100, "C55": 93, "C66": 137}, "band_gap_eV": {"HSE06": 6.09, "DD-r²SCAN": 6.9, "r²SCAN": 4.94}, "gap_under_pressure_meV_per_GPa": {"HSE06": 8.8, "DD-r²SCAN": 11.3, "r²SCAN": 11.1}, "dipole_to_add_per_unit_charge_for_the_conduction_band_in_HSE06_eV": [-0.1, 2.9, 3.4, 0.0, 0.0, 0.0]}, "states": [{"charge": -1, "net_spin_μB": 0, "structure_in_HSE06": {"point_group_within_0.1_Å": "1", "in_words": "One Al has 6 O at 1.89 to 2.10 Å, and lies 0.28 Å from a site of Hf, which in the perfect crystal has 7 neighbours at a mean 2.15 Å.", "nearest_atoms_Å": ["Al 0.00 0.00 0.00", "O -0.38 -0.88 1.63", "O 1.01 -1.40 -0.84", "O -1.55 -0.87 -0.83", "O 1.45 1.04 0.94", "O -0.76 1.39 -1.38", "O -1.09 1.43 1.09"]}, "Bader_charges_and_volumes_in_HSE06": "Al +2.59 e and 3.6 Å³; the perfect host's Hf +2.78 e and 9.7 Å³; the perfect host's O -1.39 e and 11.9 Å³", "elastic_dipole_eV": {"HSE06": [-1.6, -4.7, -3.2, -3.7, -3.9, 2.5], "DD-r²SCAN": [-2.4, -5.0, -3.3, -4.0, -4.0, 2.4], "r²SCAN": [-1.6, -4.5, -3.0, -3.6, -3.9, 2.5]}, "relaxation_volume_Å3": {"HSE06": -2.2, "DD-r²SCAN": -2.4, "r²SCAN": -2.1}, "relaxation_volume_with_the_Fermi_level_at_the_conduction_band_Å3": {"HSE06": -3.6, "DD-r²SCAN": -4.2, "r²SCAN": -3.9}, "slopes_of_the_formation_energy": {"meV_per_%_of_biaxial_strain": {"(0 0 1)": {"HSE06": 44, "DD-r²SCAN": 54, "r²SCAN": 43}}, "meV_per_%_of_strain_under_uniaxial_stress": {"[1 0 0]": {"HSE06": -3, "DD-r²SCAN": 3, "r²SCAN": -2}}}}], "agreement_of_the_methods": "Each of the defect's volumes and slopes has 3 methods. Of the 3 that aren't close to zero, they agree on every sign, and their range is a median 15% of the largest size.", "series_in_HSE06": {"hydrostatic_pressure": {"volume_change_%": [-1.5, 0.0, 1.5], "pressure_GPa": [3.48, 0.0, -3.15], "band_gap_eV": [6.121, 6.085, 6.062], "charge_-1": {"change_in_formation_energy_meV": [-53, 0, 37], "mean_distance_from_Al_to_its_6_nearest_O_Å": [1.994, 1.998, 2.003]}}, "biaxial_strain_on_(0 0 1)": {"strain_%": [-2.0, -1.0, 0.0, 1.0, 2.0], "stress_GPa": [-10.51, -5.04, 0.0, 4.52, 8.34], "volume_change_per_unit_strain": 1.42, "band_gap_eV": [6.093, 6.098, 6.085, 6.081, 6.102], "rise_of_the_valence_top_beyond_its_mean_slope_meV": [17, -2, 0, -3, -18], "charge_-1": {"change_in_formation_energy_meV": [-206, -68, 0, 22, -7], "mean_distance_from_Al_to_its_6_nearest_O_Å": [2.027, 2.025, 1.998, 2.001, 2.004]}}, "uniaxial_stress_along_[1 0 0]": {"strain_%": [-1.0, 0.0, 1.0], "stress_GPa": [-3.36, 0.0, 3.11], "volume_change_per_unit_strain": 0.54, "band_gap_eV": [6.071, 6.085, 6.102], "charge_-1": {"change_in_formation_energy_meV": [-6, 0, -13], "mean_distance_from_Al_to_its_6_nearest_O_Å": [2.003, 1.998, 1.995]}}}, "run_times": ["HSE06 relaxation and search for lower states of the perfect supercell, in the DFT code (144 atoms): 43 s on one H200.", "HSE06 relaxation and search for lower states, in the DFT code (144 atoms): 60 s on one H200.", "HSE06 relaxations and searches for lower states under strain of the perfect supercell, in the DFT code, 3 runs (144 atoms): 71 to 142 s each on one H200.", "HSE06 relaxations and searches for lower states under strain, in the DFT code (144 atoms): 273 s on one H200.", "DD-r²SCAN relaxation and search for lower states of the perfect supercell, in the DFT code (144 atoms): 57 s on one H100.", "DD-r²SCAN relaxation and search for lower states, in the DFT code (144 atoms): 52 s on one H200.", "r²SCAN relaxation and search for lower states of the perfect supercell, in the DFT code (144 atoms): 171 s on 16 vCPUs (AMD EPYC).", "r²SCAN relaxation and search for lower states, in the DFT code (144 atoms): 134 s on 16 vCPUs (AMD EPYC)."]}